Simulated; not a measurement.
{"property": "local vibrational modes of a defect", "host": "silicon", "formula": "Si", "defect": "N on a site of Si paired with an interstitial N", "symbol": "N_Si–N_i", "charge": "0", "space_group_of_the_host": "Fd-3m", "series": ["Local modes of N on a site of Si paired with another defect, in silicon", "Local modes of N_Si–N_i in silicon, by charge", "Local modes of N_Si–N_i(0) across hosts"], "method": "Every value is calculated by DFT, and not measured, in the plane-wave PAW program VASP 6.6.1, and is in the meta-GGA r²SCAN unless it's under another method's name. The cell has 216 sites, on the lattice of r²SCAN in our DFT code, with one mean-value k-point, a cutoff of 500 eV and the PAW files N_GW_new and Si. Each run began with a rough one in PBEsol. The form and spin that it starts from were the lowest at this charge in HSE06, in a search of many sites, shapes and spins in our DFT code, on an earlier build, in which this charge is stable for some Fermi levels. That leaves out states whose carrier spreads into the host's bands. Such a search misses a lower form in about 4% of cases. r²SCAN relaxed that start, and moved each light atom (N#2 and N#1) by ±0.02 Å along three axes. The other force constants began as the perfect supercell's in r²SCAN, with guessed springs for new bonds. Those that a local mode needs were then calculated, by further moves along it, until at least 95% of it lay along calculated moves. That analysis is by our own code. To compare methods, r²SCAN, the screened hybrid HSE06 and the GGAs PBEsol and RPBE were each set to relax the defect in a cell of 64 sites with one k-point, and to move it there along the highest of those modes, up to three (only the highest of a degenerate set), allowing for a small change in their shape. All keep that one lattice. Each method's own would change its values. There is no dispersion term, spin–orbit coupling, temperature or zero-point expansion of the lattice.", "lab_check": "For modes of heavier atoms, r²SCAN passed a check against 45 measured lines in semiconductors, with none in an oxide. It found no mode for one. Its harmonic values of the rest were 2.0% off on average and 9% at worst, and its changes between defects in one host were 8% off, with the right sign in 269 of the 270 that were over 3%. HSE06 was about 2% off, and PBEsol and RPBE 3 to 4% too low. Over both H and heavier atoms, 45 isotope shifts were 4.6% off. Most of the measured lines were read in abstracts, reviews and tables, and no mode in a gap of the host's bands was among them.", "known_error": "In four defects in silicon, a 2×2×2 k-mesh changed the local modes in this cell by at most 1.3%. But it changed the two of H beside Pt by 6% and 25%, and H beside Ag didn't converge on it, so a defect with a deep level and a soft bond can be much further off. Harder PAW files at 950 eV changed 115 defects' modes by 0.5% on average and 7% at most. Moving every atom changed three defects' by at most 0.2%. A mode near a band's edge can count as local in one cell and not in another, and one can be missed if it's weakly localised, above all in a gap, or if it lies mostly on a displaced neighbour. Under 1,000 cm⁻¹ HSE06's values, which come from its forces, are now and then rough. ", "definitions": "A local mode here lies outside the perfect crystal's phonon bands (over 1% above their top, or in a gap and 2.5% clear of them), and has at least 30% of its kinetic energy on the light atoms and their neighbours. The defect's other atoms may have modes of their own, which are given apart, and only where they were calculated and lie over 2% above the bands. The point group is that of the atoms within about 3 Å of the defect, to 0.05 Å. Modes that it makes degenerate are given as one, at their mean, since the cell's shape and its k-points can split them, and can lower the point group too. Wavenumbers are harmonic unless they're called anharmonic, and are for each element's commonest isotope. Whether a mode shows in infrared absorption or Raman scattering isn't calculated. A light atom's force constants and own wavenumbers are with every other atom held, along its three principal axes, and aren't lines of a spectrum. Its quartiles are those of the wavenumbers among which its kinetic energy along that axis is shared once all atoms move. Inside the host's bands these are rough, since they rest mostly on the perfect crystal's force constants, and are no sharp lines. A small v is a vacancy.", "structure_in_r²SCAN": {"shape": "One Si lies between the sites, with 2 N at 1.77 Å and 6 Si at 2.50 to 3.05 Å. One N lies 0.79 Å from a 4-fold site of Si, with 3 Si at 1.77 to 1.82 Å. One N lies 0.79 Å from a 4-fold site of Si, with 3 Si at 1.77 to 1.82 Å.", "point_group": "C2", "atoms_Å": {"N#1": "0.000 0.000 0.000", "N#2": "-0.692 -1.927 1.926", "Si#3": "-0.346 -0.199 1.728", "Si#4": "0.235 -2.694 3.248", "Si#5": "-0.926 1.321 -0.768", "Si#6": "-2.043 -2.601 0.902", "Si#7": "1.351 -1.024 -0.674"}, "largest_force_left_eV/Å": 0.005}, "electrons_in_r²SCAN": {"net_spin_μB": 0, "least_gap_within_one_spin_at_the_k_point_eV": 1.1, "energies_of_other_net_spins_above_it_unrelaxed_with_64_sites_and_one_k_point_eV": {"2 μB": 1.19}}, "top_of_the_host's_phonon_bands_in_r²SCAN": "519 cm⁻¹, from the force constants of a perfect cell of 216 sites.", "local_modes": [{"r²SCAN_wavenumber_cm⁻¹": 801, "degeneracy": 1, "lies": "54% above the host's phonon bands", "motion": "It's shared by N#1 and N#2.", "shares_of_its_kinetic_energy": {"N#1": 0.43, "N#2": 0.42, "Si#5": 0.06, "Si#4": 0.06, "Si#3": 0.03}, "moves_for_a_longest_of_1": {"N#1": "0.29 -0.61 0.74", "N#2": "-0.29 0.73 -0.60", "Si#3": "0.00 -0.13 -0.14", "Si#4": "0.12 -0.14 0.18", "Si#5": "-0.12 0.18 -0.14", "Si#6": "0.03 -0.02 0.05", "Si#7": "-0.03 0.05 -0.02"}, "changes_of_bonds_with_those_moves": {"N#2–Si#3": -0.84, "N#2–Si#4": 1.16, "N#2–Si#6": -0.32, "N#1–Si#3": -0.85, "N#1–Si#5": 1.18, "N#1–Si#7": -0.32}, "direction_of_N#1's_move": "18° from a ⟨110⟩ direction", "isotopes_in_r²SCAN": [{"change": "¹⁵N in place of ¹⁴N at N#2 and N#1", "wavenumber_cm⁻¹": 779, "shift_cm⁻¹": -22.8}], "by_method_with_64_sites_and_one_k_point_cm⁻¹": {"r²SCAN": 793, "HSE06": 806, "PBEsol": 780, "RPBE": 772}, "methods'_range_as_%_of_their_mean": 4.3}, {"r²SCAN_wavenumber_cm⁻¹": 781, "degeneracy": 1, "lies": "50% above the host's phonon bands", "motion": "It's shared by N#1 and N#2.", "shares_of_its_kinetic_energy": {"N#2": 0.39, "N#1": 0.38, "Si#3": 0.15, "Si#4": 0.04, "Si#5": 0.04}, "moves_for_a_longest_of_1": {"N#1": "0.27 -0.47 0.82", "N#2": "0.27 -0.83 0.48", "Si#3": "0.06 0.31 -0.30", "Si#4": "-0.09 0.12 -0.16", "Si#5": "-0.09 0.16 -0.12", "Si#6": "-0.05 0.02 -0.06", "Si#7": "-0.04 0.06 -0.02"}, "changes_of_bonds_with_those_moves": {"N#2–Si#3": 1.16, "N#2–Si#4": -1.07, "N#2–Si#6": 0.22, "N#1–Si#3": -1.14, "N#1–Si#5": 1.06, "N#1–Si#7": -0.22}, "direction_of_N#2's_move": "22° from a ⟨110⟩ direction", "isotopes_in_r²SCAN": [{"change": "¹⁵N in place of ¹⁴N at N#2 and N#1", "wavenumber_cm⁻¹": 761, "shift_cm⁻¹": -20.1}, {"change": "³⁰Si in place of ²⁸Si at Si#3", "wavenumber_cm⁻¹": 778, "shift_cm⁻¹": -3.6}], "by_method_with_64_sites_and_one_k_point_cm⁻¹": {"r²SCAN": 774, "HSE06": 788, "PBEsol": 763, "RPBE": 753}, "methods'_range_as_%_of_their_mean": 4.5}, {"r²SCAN_wavenumber_cm⁻¹": 727, "degeneracy": 1, "lies": "40% above the host's phonon bands", "motion": "It's shared by N#1 and N#2.", "shares_of_its_kinetic_energy": {"N#2": 0.4, "N#1": 0.35, "Si#3": 0.1, "Si#4": 0.04, "Si#5": 0.04, "Si#6": 0.03, "Si#7": 0.03}, "moves_for_a_longest_of_1": {"N#1": "0.65 -0.50 -0.46", "N#2": "0.69 0.50 0.53", "Si#3": "-0.14 -0.24 0.22", "Si#4": "-0.14 0.07 -0.17", "Si#5": "-0.14 0.16 -0.06", "Si#6": "-0.15 -0.10 -0.11", "Si#7": "-0.14 0.10 0.09"}, "changes_of_bonds_with_those_moves": {"N#2–Si#3": -0.84, "N#2–Si#4": -0.76, "N#2–Si#6": 1.19, "N#1–Si#3": 0.78, "N#1–Si#5": 0.72, "N#1–Si#7": -1.12}, "direction_of_N#2's_move": "8° from a ⟨111⟩ direction", "isotopes_in_r²SCAN": [{"change": "¹⁵N in place of ¹⁴N at N#2 and N#1", "wavenumber_cm⁻¹": 709, "shift_cm⁻¹": -18.3}, {"change": "³⁰Si in place of ²⁸Si at Si#3", "wavenumber_cm⁻¹": 725, "shift_cm⁻¹": -2.5}], "by_method_with_64_sites_and_one_k_point_cm⁻¹": {"r²SCAN": 719, "HSE06": 734, "PBEsol": 717, "RPBE": 706}, "methods'_range_as_%_of_their_mean": 3.8}, {"r²SCAN_wavenumber_cm⁻¹": 723, "degeneracy": 1, "lies": "39% above the host's phonon bands", "motion": "It's shared by N#1 and N#2.", "shares_of_its_kinetic_energy": {"N#1": 0.41, "N#2": 0.36, "Si#3": 0.11, "Si#7": 0.04, "Si#6": 0.03, "Si#5": 0.02, "Si#4": 0.02}, "moves_for_a_longest_of_1": {"N#1": "-0.59 0.48 0.65", "N#2": "0.55 0.62 0.45", "Si#3": "0.00 -0.25 -0.27", "Si#4": "-0.10 0.02 -0.12", "Si#5": "0.11 -0.13 0.02", "Si#6": "-0.13 -0.10 -0.10", "Si#7": "0.14 -0.10 -0.11"}, "changes_of_bonds_with_those_moves": {"N#2–Si#3": -0.87, "N#2–Si#4": -0.5, "N#2–Si#6": 1.08, "N#1–Si#3": -0.93, "N#1–Si#5": -0.54, "N#1–Si#7": 1.15}, "direction_of_N#1's_move": "7° from a ⟨111⟩ direction", "isotopes_in_r²SCAN": [{"change": "¹⁵N in place of ¹⁴N at N#2 and N#1", "wavenumber_cm⁻¹": 704, "shift_cm⁻¹": -18.8}, {"change": "³⁰Si in place of ²⁸Si at Si#3", "wavenumber_cm⁻¹": 720, "shift_cm⁻¹": -2.6}]}], "light_atoms_in_r²SCAN": [{"atom": "N#2", "neighbours_Å": {"Si#3": 1.774, "Si#4": 1.787, "Si#6": 1.824}, "principal_axes": [{"axis": "0.30 -0.77 0.57", "force_constant_eV/Å²": 26.7, "own_wavenumber_cm⁻¹": 720, "quartiles_cm⁻¹": [780, 780, 800]}, {"axis": "0.63 0.61 0.48", "force_constant_eV/Å²": 21.5, "own_wavenumber_cm⁻¹": 646, "quartiles_cm⁻¹": [720, 720, 730]}, {"axis": "0.71 -0.21 -0.67", "force_constant_eV/Å²": 4.96, "own_wavenumber_cm⁻¹": 311, "quartiles_cm⁻¹": [270, 290, 350]}]}, {"atom": "N#1", "neighbours_Å": {"Si#3": 1.774, "Si#5": 1.787, "Si#7": 1.824}, "principal_axes": [{"axis": "0.30 -0.57 0.77", "force_constant_eV/Å²": 26.7, "own_wavenumber_cm⁻¹": 720, "quartiles_cm⁻¹": [780, 780, 800]}, {"axis": "-0.63 0.48 0.60", "force_constant_eV/Å²": 21.5, "own_wavenumber_cm⁻¹": 645, "quartiles_cm⁻¹": [720, 720, 730]}, {"axis": "0.71 0.67 0.21", "force_constant_eV/Å²": 4.98, "own_wavenumber_cm⁻¹": 311, "quartiles_cm⁻¹": [270, 290, 350]}]}], "bonds_by_method_with_64_sites_and_one_k_point_Å": {"mean from N#2 to Si#3, Si#4 and Si#6": {"r²SCAN": 1.798, "HSE06": 1.795, "PBEsol": 1.801, "RPBE": 1.809}, "mean from N#1 to Si#3, Si#5 and Si#7": {"r²SCAN": 1.799, "HSE06": 1.795, "PBEsol": 1.801, "RPBE": 1.809}}, "host_crystal": {"primitive_cell_Å": ["0.0000 2.7221 -2.7221", "-2.7221 -2.7221 0.0000", "0.0000 2.7221 2.7221"], "supercell_matrices": {"216 sites": [[-3, -6, -3], [-3, 0, 3], [-3, 0, -3]], "64 sites": [[-2, -4, -2], [-2, 0, 2], [-2, 0, -2]]}}, "run_times": ["r²SCAN relaxation, force constants and local modes, in VASP, in the main cell (217 atoms): 4,923 s on 32 vCPUs (AMD EPYC).", "r²SCAN relaxation and displacements, in VASP, in the small cell (65 atoms): 460 s on 16 vCPUs (AMD EPYC).", "HSE06 relaxation and displacements, in VASP, in the small cell (65 atoms): 974 s on 16 vCPUs (AMD EPYC).", "PBEsol relaxation and displacements, in VASP, in the small cell (65 atoms): 175 s on 16 vCPUs (AMD EPYC).", "RPBE relaxation and displacements, in VASP, in the small cell (65 atoms): 173 s on 16 vCPUs (Intel Xeon).", "r²SCAN single point at another spin, in VASP, in the small cell (65 atoms): 81 s on 16 vCPUs (AMD EPYC)."]}